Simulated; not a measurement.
{"title": "Diffusion of Li through Nb₂N, as an interstitial", "series": ["Guests in Nb₂N, between the sites", "Li in conducting nitrides, between the sites"], "method": "Plane-wave PAW DFT in our DFT code, in a neutral periodic cell of the ideal crystal, of fixed size, at 0 K, with no zero-point energy or spin–orbit coupling. The learned potential PET-OMat-S 1.0 proposed starting structures, and gives none of the values. r²SCAN relaxed them with quicker settings: a 2×2×2 k-mesh, a smearing of 0.2 eV, coarser grids, larger cores for a host's late metals, and plane waves that fade out around 390 eV. r²SCAN's energies are single points at those structures, on a 6×6×6 mesh (interpolated from a coarser one) with that cutoff at 510 eV and a search for lower electronic and magnetic states, and are extrapolated from a smearing of 0.1 eV to none. PBEsol, RPBE and optB86b-vdW gave single points on the coarse mesh, with spin only where r²SCAN has moments and with those structures stretched to each one's own lattice, and take r²SCAN's correction for the mesh.", "search": "The potential found 8 forms and tried 27 paths between them. r²SCAN then made 11 relaxations, screened the saddles that could matter by single points, and made 5 climbing-image elastic bands, from bent starts. No saddle's vibrations were calculated. The search lets the guest push out a host atom that stays near, but adds no other defect to the ideal crystal. This is diffusion through the perfect lattice, while in a real film grain boundaries are often much faster.", "definitions": "The migration barrier is the highest saddle of the lowest path found on which the guest can travel without end, over the defect's lowest form. The highest saddle over the guest's own element is the solution energy plus the barrier. The guest comes from body-centred cubic Li. A relaxation volume is by how much the defect would swell the crystal at a fixed shape (which the bulk modulus also assumes), and directions are on the conventional cell's three axes.", "known_errors": "Interstitials' barriers in compounds haven't been checked against measurements. In tests, a final mesh 1.6 times as dense moved 9 barriers by 0.01 eV on average (0.4% of their size, and 0.03 eV at most), and 21 vacancies' formation energies by 0.03 eV on average (1.4% of their size, and 0.13 eV at most). Cells of twice the size moved 14 barriers by 0.09 eV on average (3.0% of their size, and 0.39 eV at most), and 12 vacancies' formation energies by 0.07 eV on average (2.3% of their size, and 0.29 eV at most). VASP in our DFT code's place moved 7 barriers by 0.01 eV on average (0.3% of their size, and 0.02 eV at most), and 4 vacancies' formation energies by 0.01 eV on average (0.3% of their size, and 0.02 eV at most). The search can miss a lower path or form. Of 53 routes that a test searched again, twice as hard and with other potentials, 4 ended with a saddle or a resting form over 0.1 eV lower, and 2 with one that much higher, by up to 23% of the barrier. ", "host": {"name": "Nb₂N", "structure": "ε-Fe₂N type, a hexagonal metal with half its octahedral holes filled", "space_group": "P-31m (162)", "r²SCAN lattice constants, Å": [5.304, 5.304, 4.977], "r²SCAN bulk modulus, GPa": 270, "supercell": "108 sites, at least 11.72 Å from their images", "formation energy, eV per atom": {"r²SCAN": -1.05, "PBEsol": -1.07, "RPBE": -0.81, "optB86b-vdW": -1.05}, "r²SCAN mean Bader charges, e": {"Nb": 0.89, "N": -1.78}, "r²SCAN chemical potentials, in eV from the pure elements'": {"Nb-rich": {"Nb": 0.0, "N": -3.15}, "N-rich": {"Nb": -1.58, "N": 0.0}}}, "values": {"migration barrier, eV": {"r²SCAN": 1.36, "PBEsol": 1.36, "RPBE": 1.31, "optB86b-vdW": 1.36}, "solution energy, eV": {"r²SCAN": 3.71, "PBEsol": 3.65, "RPBE": 3.66, "optB86b-vdW": 3.57}, "highest saddle over the guest's own element, eV": {"r²SCAN": 5.07, "PBEsol": 5.01, "RPBE": 4.97, "optB86b-vdW": 4.93}, "directions": "That barrier is for travel within the (0 0 1) plane or any equivalent.", "migration barrier in all three dimensions, eV": {"r²SCAN": 1.45, "PBEsol": 1.61, "RPBE": 1.44, "optB86b-vdW": 1.55}, "agreement": "r²SCAN, PBEsol, RPBE and optB86b-vdW put the migration barrier from 1.31 to 1.36 eV, a spread of 4% of r²SCAN's value."}, "rates": {"about": "Each is log₁₀ of a rate in s⁻¹, as ν exp(−E/kT) with that functional's energy. ν is 9.8 THz, the frequency in a sine-shaped well of the limiting hop's r²SCAN height, length and mass. That leaves out the entropy and the number of equivalent hops, which can add two or more decades, and an error of 0.1 eV is 0.75 decades at 400 °C.", "one interstitial's passages over the highest saddle": {"100 °C": {"r²SCAN": -5.4, "PBEsol": -5.4, "RPBE": -4.6, "optB86b-vdW": -5.4}, "400 °C": {"r²SCAN": 2.8, "PBEsol": 2.8, "RPBE": 3.2, "optB86b-vdW": 2.8}, "800 °C": {"r²SCAN": 6.6, "PBEsol": 6.6, "RPBE": 6.9, "optB86b-vdW": 6.6}}}, "the lowest form, in r²SCAN": {"form": "The guest lies off the sites, 2.06 Å from the nearest.", "guest's nearest atoms' distances, Å": {"N": [2.24, 2.68], "Nb": [2.25, 2.25, 2.25, 2.38, 2.38, 2.38]}, "guest's Bader charge, e": 0.74, "guest's Bader volume, Å³": 2.3, "guest's moment, μB": 0.0, "relaxation volume, Å³": 6.2, "atoms around the guest (x y z from it, Å)": "N 0.00 0.00 2.24; Nb 0.96 -1.67 1.15; Nb -1.93 0.00 1.15; Nb 0.96 1.67 1.15; Nb 1.85 0.00 -1.50; Nb -0.92 -1.60 -1.50; Nb -0.93 1.60 -1.50; N 0.00 0.00 -2.68; N 0.01 -3.08 -0.19; N 2.67 -1.55 -0.19; N -2.67 -1.54 -0.19; N 2.67 1.55 -0.19; N -2.67 1.54 -0.19; N 0.01 3.08 -0.19"}, "the highest saddle, in r²SCAN": {"on a hop in which": "the guest moves 3.06 Å", "guest's nearest atoms' distances, Å": {"Nb": [2.05, 2.06, 2.6, 2.6, 2.65, 2.65], "N": [2.61]}, "guest's Bader charge, e": 0.74, "guest's Bader volume, Å³": 2.5, "guest's moment, μB": 0.0, "relaxation volume, Å³": 9.1, "atoms around the guest (x y z from it, Å)": "Nb -0.58 1.01 -1.69; Nb 0.62 -1.07 1.65; Nb 0.45 2.24 1.23; Nb -2.17 0.73 1.23; N -1.31 2.26 -0.02; Nb 2.20 -0.79 -1.24; Nb -0.41 -2.30 -1.24; N 1.35 -2.34 0.01; N 1.37 0.72 2.56; N -1.31 -0.82 2.56; N 1.35 0.75 -2.58; N -1.33 -0.79 -2.58; Nb 2.20 2.24 -1.26; Nb -3.04 -0.78 -1.26; Nb 3.08 0.72 1.24; Nb -2.16 -2.31 1.24"}, "path": {"about": "Energies here are r²SCAN's with the quicker settings, over form A, which is the lowest with the final ones. These hops can be repeated without end, and each round advances the guest by 2.65 Å along [1 0 0] on average.", "forms": {"A": {"energy, eV": 0.0, "form": "The guest lies off the sites, 2.06 Å from the nearest."}, "B": {"energy, eV": 0.06, "form": "The guest lies off the sites, 2.03 Å from the nearest."}}, "hops": [{"from": "B", "to": "B", "in which": "the guest moves 3.06 Å", "top, eV": 1.37}]}, "run_times": ["r²SCAN relaxation of the perfect supercell, in our DFT code (108 atoms): 61 s on 16 vCPUs (AMD EPYC).", "r²SCAN single points at the full cutoff, on the fine mesh with a search for lower electronic states, and on the coarse mesh, in our DFT code, 5 runs (108 to 109 atoms): 650 to 1,270 s each on 16 vCPUs (AMD EPYC, Intel Xeon).", "single points in PBEsol, RPBE, optB86b-vdW, in our DFT code, 2 runs (108 to 109 atoms): 146 to 2,789 s each on 8 vCPUs (AMD EPYC, Intel Xeon).", "relaxations of a reference crystal or molecule in each functional, in our DFT code, 8 runs (1 to 9 atoms): 4 to 87 s each on 8 vCPUs (AMD EPYC).", "a search for forms and paths with the learned potential PET-OMat-S 1.0, which only proposes structures (109 atoms): 922 s on 8 vCPUs (AMD EPYC).", "a stretch of the search for the lowest path, which is many r²SCAN relaxations and elastic bands, in our DFT code, 2 runs (109 atoms): 2,600 to 2,858 s each on 16 vCPUs (Intel Xeon)."]}